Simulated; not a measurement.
{"formula": "Mn7B3", "space_group": "P6_3mc", "property": "plasma frequency and Fermi velocity", "method": {"name": "r²SCAN", "program": "The DFT code and BoltzTraP2 26.3.1", "known_error": "In our tests on 28 metals, its plasma frequencies missed the measured ones by 13% in the median and were mostly too high, most of all in the magnets Fe and FeSn, at 1.7 and 2.6 times the measured."}, "notes": ["BoltzTraP2 interpolated the bands from 119 irreducible k-points. The sums over the Fermi surface are at 300 K, without spin–orbit coupling. The plasma frequency is Drude's, unscreened. All electrons are taken to have one mean free path λ, which isn't calculated. Correlations that make electrons heavier are left out.", "These are the figures of the magnetic order that is given, and can change much with that order.", "The remaining notes are on the crystal's structure and ground state.", "r²SCAN can give a metal moments that are too large, or that the real one lacks, and can choose the wrong order."], "caution": "The crystal's structure or ground state is in some doubt; see the notes after the results.", "values": {"plasma_frequency_eV": 1.74, "rms_fermi_velocity_1e5_m_per_s": 1.5, "resistivity_times_mean_free_path_1e-16_ohm_m2": 27.0, "lowest_plasma_frequency_eV": 1.49, "highest_plasma_frequency_eV": 2.16, "resistivity_times_mean_free_path_along_best_axis_1e-16_ohm_m2": 17.9, "resistivity_times_mean_free_path_along_worst_axis_1e-16_ohm_m2": 36.0, "spin_polarisation_of_current_percent": 17}, "structure": {"cell": {"a": 7.388, "c": 4.427}, "sites": [["Mn", "2b", "1/3", "2/3", 0], ["Mn", "6c", 0.1294, 0.8706, 0.2267], ["Mn", "6c", 0.4593, 0.5407, 0.4995], ["B", "6c", 0.1834, 0.8166, 0.7654]], "relaxed_in": "r²SCAN", "starting_structure": "a guess, made by putting other elements into another crystal's structure, and relaxing or resizing it with learned potentials"}, "ground_state": {"method": "r²SCAN", "program": "dft", "energy_above_hull_meV_per_atom": 105, "magnetic_order": "ferrimagnetic"}, "notes_on_the_results": {"notes": ["The plasma frequency is 1.49 eV in the ab plane and 2.16 along c, with a root mean square of 1.74.", "The resistivity times λ is 36.0 × 10⁻¹⁶ Ω m² in the ab plane and 17.9 along c, with a harmonic mean of 27.0.", "The mean plasma frequency is 1.33 eV for the majority spin and 1.13 eV for the minority spin, which add in squares. In these sums the two spins have 0.21 and 0.33 states per eV and atom, with root-mean-square velocities of 1.83 and 1.25 × 10⁵ m/s. With one relaxation time, the current's spin polarisation is 17%, in favour of the majority spin.", "The remaining notes are on the crystal's structure and ground state.", "In its magnetic order, a distortion shifts atoms by up to 0.06 Å, which is averaged out in the structure that is given."]}, "run_times": {"this_property": ["r²SCAN single point with band energies, 3 runs (20 atoms, 528 k-points, spin-polarised): from 33 s (bands at 62 k-points) to 3.1 min (bands at 320 k-points) on 16 vCPUs, summing to 5.3 min.", "BoltzTraP2, band interpolation and Boltzmann transport, 2 runs (20 atoms, 14 bands): 5 s (62 irreducible k-points) and 5 s (119 irreducible k-points) on 4 vCPUs (AMD EPYC).", "Together these used 85 vCPU-minutes."]}}